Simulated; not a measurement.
{"formula": "Ag2P7", "space_group": "C2/m", "property": "electric field gradients and quadrupole couplings", "method": {"name": "r²SCAN", "program": "dft", "known_error": "In our tests on 74 crystals, 83 quadrupole couplings of various elements lay typically 10% from the measured ones, and within 25% four times in five, though small ones can be far off."}, "notes": ["The gradients are for atoms at rest. Vzz is the tensor's principal value of largest size. A site's number counts its element's sites in the structure's order.", "The remaining notes are on the crystal's structure and ground state.", "The gap in r²SCAN is typically 20 to 30% too narrow, by our tests."], "caution": "Some of these results are doubtful; see the notes after them.", "values": {"sites": {"Ag1": {"Vzz_1e21_V_per_m2": -5.81, "asymmetry": 0.45, "Vzz_axis": "at 14° to its shortest bond (to P)"}, "Ag2": {"Vzz_1e21_V_per_m2": 2.4, "asymmetry": 0.51, "Vzz_axis": "along b"}, "Ag3": {"Vzz_1e21_V_per_m2": 3.71, "asymmetry": 0.38, "Vzz_axis": "along b"}, "Ag4": {"Vzz_1e21_V_per_m2": -9.07, "asymmetry": 0.11, "Vzz_axis": "at 14° to its shortest bond (to P)"}, "P1": {"Vzz_1e21_V_per_m2": -9.18, "asymmetry": 0.99}, "P2": {"Vzz_1e21_V_per_m2": -10.7, "asymmetry": 0.73}, "P3": {"Vzz_1e21_V_per_m2": -9.66, "asymmetry": 0.81}, "P4": {"Vzz_1e21_V_per_m2": -9.52, "asymmetry": 0.58}, "P5": {"Vzz_1e21_V_per_m2": -7.92, "asymmetry": 0.26}, "P6": {"Vzz_1e21_V_per_m2": -7.95, "asymmetry": 0.21}, "P7": {"Vzz_1e21_V_per_m2": -10.1, "asymmetry": 0.3}, "P8": {"Vzz_1e21_V_per_m2": -7.32, "asymmetry": 0.12}, "P9": {"Vzz_1e21_V_per_m2": -8.77, "asymmetry": 0.02}}}, "structure": {"cell": {"a": 13.415, "b": 7.597, "c": 15.304, "beta": 109.7}, "sites": [["Ag", "4i", 0.0392, 0, 0.3548], ["Ag", "4i", 0.1548, 0, 0.9687], ["Ag", "4i", 0.2736, 0, 0.5677], ["Ag", "4i", 0.3909, 0, 0.205], ["P", "4i", 0.1169, 0, 0.794], ["P", "4i", 0.2334, 0, 0.3937], ["P", "4i", 0.3549, 0, 0.0365], ["P", "4i", 0.4717, 0, 0.6362], ["P", "8j", 0.0181, 0.2668, 0.5759], ["P", "8j", 0.089, 0.2776, 0.0223], ["P", "8j", 0.1215, 0.3503, 0.1707], ["P", "8j", 0.1937, 0.2521, 0.6256], ["P", "8j", 0.2094, 0.2253, 0.777]], "relaxed_in": "r²SCAN", "starting_structure": "a guess, made by putting other elements into another crystal's structure, and relaxing or resizing it with learned potentials"}, "ground_state": {"method": "r²SCAN", "program": "dft", "energy_above_hull_meV_per_atom": 4, "magnetic_order": "none"}, "notes_on_the_results": {"notes": ["By Löwdin's projections, Ag1's d orbitals hold 9.81 electrons, and dxy + dx²−y² − (dxz + dyz)/2 − dz² is +0.02, with z along the axis of Vzz; Ag3's d orbitals hold 9.80 electrons, and dxy + dx²−y² − (dxz + dyz)/2 − dz² is 0.00, with z along the axis of Vzz; Ag4's d orbitals hold 9.80 electrons, and dxy + dx²−y² − (dxz + dyz)/2 − dz² is +0.03, with z along the axis of Vzz. These counts move charge from anions to cations, so they compare only between sites with like neighbours, and to about 0.03 electron. A positive imbalance makes Vzz more positive, but uneven p orbitals, which aren't counted, often outweigh it.", "Where the asymmetry is near 1, Vzz's sign and axis say little."]}, "run_times": {"this_property": ["r²SCAN single point with electric field gradients (36 atoms, 64 k-points): 19 s on 16 vCPUs (AMD EPYC).", "r²SCAN single point (36 atoms, 64 k-points): 28 s on 16 vCPUs (AMD EPYC).", "Together these used 13 vCPU-minutes."]}}